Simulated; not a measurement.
{"formula": "LaMnB4", "space_group": "Pbam", "property": "magnetic ground state among collinear orders", "method": {"name": "r²SCAN", "program": "dft", "known_error": "On metals of V to Ni other than oxides and halides in our tests, it told rightly whether a magnet has a net moment or is an antiferromagnet in 82 of 96, made strong magnets' net moments 14% too large on average, and gave moments to 13 of 22 that have no magnetic order. Its competing phases and elements may have used any of our builds. Put on one zero, their energies agreed within 0.13 meV per atom in nine of ten, but about one magnetic run in fifty ended in another state."}, "notes": ["The moments are spins alone, and a site's is that within a sphere whose radius is about 0.4 of its atom's shortest bond.", "A label such as B1 counts that element's sites, in the structure's order.", "Plain r²SCAN's moments in the antiferromagnetic metals that we tested were about right where the measured ones are large, but 1 to 2 μB too high where those are about 2 μB or less. Plain r²SCAN also gives moments, small or large, to many metals that have no magnetic order."], "caution": "Some of these results are doubtful; see the notes after them.", "structure": {"cell": {"a": 6.136, "b": 11.931, "c": 3.61}, "sites": [["La", "4g", 0.1246, 0.152, 0], ["Mn", "4g", 0.1307, 0.4153, 0], ["B", "4h", 0.0196, 0.685, 0.5], ["B", "4h", 0.1103, 0.5448, 0.5], ["B", "4h", 0.1443, 0.9667, 0.5], ["B", "4h", 0.224, 0.8194, 0.5]], "relaxed_in": "r²SCAN", "starting_structure": "a guess, made by putting other elements into another crystal's structure, and relaxing or resizing it with learned potentials"}, "values": {"magnetic_order": "antiferromagnetic", "kind_of_order_is_decided_in_this_method": true, "net_moment_μB_per_formula_unit": 0.0, "site_moments_μB": {"Mn": [2.7, -2.7], "B1": [0.03, -0.03], "B2": [0.05, -0.05], "B3": [0.03, -0.03], "B4": [0.04, -0.04]}, "list_of_orders": [{"order": "the ground state's order (spins opposed in none of the Mn–Mn pairs at 2.56 Å, none at 3.58 Å, all at 4.98 Å and half at 5.01 Å)", "energy_meV_per_magnetic_atom": -29}, {"order": "spins opposed in none of the Mn–Mn pairs at 2.56 Å, none at 3.58 Å, none at 4.98 Å and all at 5.01 Å", "energy_meV_per_magnetic_atom": -23}, {"order": "parallel spins", "energy_meV_per_magnetic_atom": 0}, {"order": "spins opposed in none of the Mn–Mn pairs at 2.56 Å, all at 3.58 Å, none at 4.98 Å and none at 5.01 Å", "energy_meV_per_magnetic_atom": 37}, {"order": "spins opposed in all of the Mn–Mn pairs at 2.56 Å, none at 3.58 Å, all at 4.98 Å and all at 5.01 Å", "energy_meV_per_magnetic_atom": 85}]}, "ground_state": {"method": "r²SCAN", "program": "dft", "energy_above_hull_meV_per_atom": 97}, "notes_on_the_results": {"notes": ["By their coarse meshes of k-points, the list's energies can be several meV off.", "Spins are parallel out to 4.44 Å, and opposed in all of the Mn–Mn pairs at 4.96 Å and in half at 5.00 Å. The spins form alternating (110) layers, 1.2 to 3.1 Å apart.", "This is the lowest state found from 19 collinear starts. The list's distances and energies, per Mn, are from rougher runs with fewer k-points, on the structure relaxed from parallel spins. With the two compared states relaxed and with the full k-points, this state lies 38 meV per Mn below parallel spins. The list leaves out further states, from +40 up.", "In its magnetic order, a distortion strains the crystal by up to 0.3% and shifts atoms by up to 0.02 Å, which is averaged out in the structure that is given."]}}